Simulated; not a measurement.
{"formula": "La2Ni9Ge", "space_group": "Cmmm", "property": "plasma frequency and Fermi velocity", "method": {"name": "r²SCAN", "program": "The DFT code and BoltzTraP2 26.3.1", "known_error": "In our tests on 28 metals, its plasma frequencies missed the measured ones by 13% in the median and were mostly too high, most of all in the magnets Fe and FeSn, at 1.7 and 2.6 times the measured."}, "notes": ["BoltzTraP2 interpolated the bands from 3885 irreducible k-points. The sums over the Fermi surface are at 300 K, without spin–orbit coupling. The plasma frequency is Drude's, unscreened. All electrons are taken to have one mean free path λ, which isn't calculated. Correlations that make electrons heavier are left out.", "These are the figures of the magnetic order that is given, and can change much with that order."], "caution": "The crystal's structure or ground state is in some doubt; see the notes after the results.", "values": {"plasma_frequency_eV": 2.77, "rms_fermi_velocity_1e5_m_per_s": 2.48, "resistivity_times_mean_free_path_1e-16_ohm_m2": 17.9, "lowest_plasma_frequency_eV": 2.57, "highest_plasma_frequency_eV": 3.02, "resistivity_times_mean_free_path_along_best_axis_1e-16_ohm_m2": 14.9, "resistivity_times_mean_free_path_along_worst_axis_1e-16_ohm_m2": 22.7, "spin_polarisation_of_current_percent": 2}, "structure": {"cell": {"a": 5.055, "b": 8.487, "c": 7.955}, "sites": [["La", "4k", 0, 0, 0.2394], ["Ni", "2b", 0.5, 0, 0], ["Ni", "4e", 0.25, 0.25, 0], ["Ni", "4f", 0.25, 0.25, 0.5], ["Ni", "8n", 0, 0.3333, 0.2477], ["Ge", "2c", 0.5, 0, 0.5]], "relaxed_in": "r²SCAN", "starting_structure": "a guess, made by putting other elements into another crystal's structure, and relaxing or resizing it with learned potentials"}, "ground_state": {"method": "r²SCAN", "program": "dft", "energy_above_hull_meV_per_atom": 0, "magnetic_order": "ferromagnetic"}, "notes_on_the_results": {"notes": ["The plasma frequency is 3.02 eV along a, 2.70 along c and 2.57 along b, with a root mean square of 2.77.", "The resistivity times λ is 14.9 × 10⁻¹⁶ Ω m² along a, 17.8 along c and 22.7 along b, with a harmonic mean of 17.9.", "The mean plasma frequency is 1.98 eV for the majority spin and 1.93 eV for the minority spin, which add in squares. In these sums the two spins have 0.16 and 0.52 states per eV and atom, with root-mean-square velocities of 3.64 and 1.98 × 10⁵ m/s. With one relaxation time, the current's spin polarisation is 2%, in favour of the majority spin.", "The remaining notes are on the crystal's structure and ground state.", "DFT often gives a metal weak moments that the real one lacks, so this one's may not be real."]}, "run_times": {"this_property": ["r²SCAN single point with band energies, 22 runs (12 atoms, 600 k-points, spin-polarised): from 31 s (bands at 207 k-points) to 74 s (bands at 389 k-points) on 16 vCPUs, summing to 17 min.", "BoltzTraP2, band interpolation and Boltzmann transport, 4 runs (12 atoms): from 5 s (18 bands, 93 irreducible k-points) to 14 s (20 bands, 1,379 irreducible k-points) on 4 vCPUs (AMD EPYC), summing to 32 s.", "BoltzTraP2, band interpolation and Boltzmann transport (12 atoms, 20 bands, 3,885 irreducible k-points): 54 s on 32 vCPUs (Intel Xeon).", "Together these used 5.1 vCPU-hours."]}}